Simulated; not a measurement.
{"series": "Thermal ALD from Ti(N(CH3)2)4 and SiH4 and then H2", "what_changes": "the film or its face", "about": "These values are gathered from the members' own records, and the series may have further members that aren't given here. A pair of members is compared in the methods that have both. The methods disagree on it if two put it in opposite orders, each by more than any stated margin, and it's otherwise too close to tell if one is within that margin. Signs are counted likewise. A percentage is null where the mean size is within the margin. Agreement between methods doesn't show that they're right.", "quantities": [{"quantity": "the lowest temperature at which the precursor by itself goes on depositing its metal, or a carbide, nitride, oxide or phosphide of it, in K", "methods_and_checks": ["Our own mean-field simulations of thermal ALD on one face of the film, every 25 °C from 50 to 650 °C, with rate constants from plane-wave DFT: rev-vdW-DF2's structures and vibrations, and each functional's single points. Doses are 10 Pa of the precursor for 2 s and 100 Pa of each co-reactant for 10 s. optB88-vdW is close kin to rev-vdW-DF2, and RPBE has no dispersion, which can give a molecule a false barrier to landing. The model has only the film's own surface and buries free carbon only where a quantity says so, so it can miss the decomposition that ends a real window. It assumes that by-products never return, so that an uphill cycle can run, that a dose of Si or B limits itself, and that just one layer of a compound film can react in a cycle, and mixes freely. It also assumes that H and a co-reactant's own species don't crowd the precursor's, though in DFT's layers they do. Many windows rest on that, so a note gives rev-vdW-DF2's value with shared crowding where it differs. Each cycle has its own list of steps, whose choice can change a carbon-bearing precursor's growth hundreds of times, and decide whether there is any. A full layer can jam, since a step's products need their whole size in it, which can give a false lack of growth. Growth can be very sensitive to those sizes: making one residue 7% smaller cut one cycle's a hundredfold, and giving fragments that differ only in H their own sizes, in place of one, moved some onsets by over 200 K, in several functionals alike. Growth counts as the film's where it's near its composition, the precursor doesn't go on depositing with its residues, and no one foreign solid stays favoured, with over one atom a nm² of its foreign elements on the face, through all the doses (in unlimited growth, the precursor's) of the last cycle, or of most of the last ones where they swing. One usually is after some dose, so a real film may be impure. Growth doesn't count as self-limited where a longer dose of the precursor, or of a co-reactant with Al or Zn, was found to raise the deposit steeply, to several layers. All four functionals put every checked deposition from a halide, a carbonyl or RuO4 too far uphill, by about half of its enthalpy's mean size, so a lack of growth, or etching, may be false even where they agree. This model missed our pass mark against published processes (70% of each outcome right, and temperatures within 50 K, better than guessing their median and 75% in order). So did an earlier version, whose cases guided its changes. It ran at its own doses, on flat faces, and is fitted to no case, but wasn't built blind to any. Growth counted, self-limited or not, at any temperature that the paper tried, unless one foreign solid stayed favoured. The figures are rev-vdW-DF2's. Its new cases are too few for a pass. Of 6 processes that grew the metal, it grew it in 3, but all of those are just old cases with one more dose. In 6 that grew an oxide or a nitride, it grew no metal, but nothing else either. For 7 precursors, its temperatures of decomposition were a mean 219 K from the published ones (42% of the absolute temperature; +162 K with its sign), or 120 K (23%; +40 K) if their carbon can become graphite, against 85 K for guessing their median. Many of the published ones are only upper bounds, and one is disputed. On the old cases, which are no test of the changes, it grew the metal in 19 of the 24 that did (RPBE in 4, and rev-vdW-DF2 in 2 if every adsorbate crowds every other), and wrongly in 3 of the 11 that didn't. It was off by 78 K (16%; +58 K) in 18 lowest reported temperatures of growth, against 47 K for guessing, and by 267 K (50%; +255 K) in 8 of decomposition, or 126 K (24%; +37 K) with graphite, against 86 K. Temperatures outside 50 to 650 °C count as those ends, and without graphite 9 of the 15 precursors didn't decompose below 650 °C. Most of the processes that grew the metal burn the ligands of Ru, Rh or Ir, and none confirms the model's growth from a chloride, or of a silicide or an aluminide. The model also missed our pass mark on published processes for Co, Cu, Ni, Pt, W and four nitrides, with no silicide or aluminide among them. They were listed beforehand, but the model was then changed after runs on closely related cycles, and a few weren't calculated. In rev-vdW-DF2 it grew the metal in 13 of 15 that did (7 if every adsorbate crowds every other, and 4 in RPBE), though two of those were only a Cu precursor's own decomposition. The count stayed at 13 until more of nitrogen's steps were added, which made it 14, but that came after these results had been seen, so the gain is no test. It grew the metal in just 2 of 12 more that had been set aside as poorer tests. It grew a conducting nitride in 2 of 10 that did, and only from 450 °C. Of 28 that gave an oxide, another nitride or nothing, it wrongly grew the conductor in 11 (4 with that crowding), and nothing in 14. With O₂ or O₃ as the only co-reactant, all 12 processes of Co, Cu, Ni and W really gave oxides, but it gave the metal in 7. It was off by a mean 122 K (23% of the absolute temperature; +89 K with its sign) in 11 lowest reported temperatures of growth, most of all on the nitrides, against 79 K for guessing their median. In 11 temperatures of decomposition, many only bounds and none on Cu or Ni, it was off by 264 K (51%; +264 K), or 135 K (26%; +84 K) with graphite, against 66 K. Those figures count as 650 °C the 2 that didn't grow below that, and the 7 that didn't decompose (1 with graphite)."], "members": [{"member": "C49-TiSi₂(021)", "note": "No temperature can be given in rev-vdW-DF2, r²SCAN+rVV10, optB88-vdW and RPBE. The precursor's carbon has no sink in the model's main runs, so any that stays shuts the face, and limits the growth by assumption. A lack of deposition by the precursor alone, or a window's upper end, is therefore no sign that it's stable. In the other limit, if its carbon can also become graphite with no barrier, which may be too easy, the precursor alone first goes on depositing at 600 °C in rev-vdW-DF2. Only bare C atoms and chains become graphite, so any other fragments can jam the face, and delay that by over 100 K."}, {"member": "C54-TiSi₂(111)", "note": "No temperature can be given in RPBE. With shared crowding, 448 K. Any metal from the precursor by itself grows at this compound face's rates, though it would soon cover the face, so such growth may be false. The precursor's carbon has no sink in the model's main runs, so any that stays shuts the face, and limits the growth by assumption. A lack of deposition by the precursor alone, or a window's upper end, is therefore no sign that it's stable. In the other limit, if its carbon can also become graphite with no barrier, which may be too easy, the precursor alone first goes on depositing at 150 °C in rev-vdW-DF2. Only bare C atoms and chains become graphite, so any other fragments can jam the face, and delay that by over 100 K. Near or below the simulated amounts of N*, DFT's layers rebuild the face or react, so their saturation is unsure, and a real face may go on reacting.", "rev-vdW-DF2": 523.0, "r²SCAN+rVV10": 523.0, "optB88-vdW": 473.0}, {"member": "C54-TiSi₂(131)", "note": "No temperature can be given in rev-vdW-DF2, r²SCAN+rVV10, optB88-vdW and RPBE. The precursor's carbon has no sink in the model's main runs, so any that stays shuts the face, and limits the growth by assumption. A lack of deposition by the precursor alone, or a window's upper end, is therefore no sign that it's stable. In the other limit, if its carbon can also become graphite with no barrier, which may be too easy, the precursor alone first goes on depositing at 375 °C in rev-vdW-DF2. Only bare C atoms and chains become graphite, so any other fragments can jam the face, and delay that by over 100 K. Near or below the simulated amounts of N*, DFT's layers rebuild the face or react, so their saturation is unsure, and a real face may go on reacting."}, {"member": "TiSi(210)", "note": "No temperature can be given in RPBE. With shared crowding, 498 K. Any metal from the precursor by itself grows at this compound face's rates, though it would soon cover the face, so such growth may be false. The precursor's carbon has no sink in the model's main runs, so any that stays shuts the face, and limits the growth by assumption. A lack of deposition by the precursor alone, or a window's upper end, is therefore no sign that it's stable. In the other limit, if its carbon can also become graphite with no barrier, which may be too easy, the precursor alone first goes on depositing at 200 °C in rev-vdW-DF2. Only bare C atoms and chains become graphite, so any other fragments can jam the face, and delay that by over 100 K. Near or below the simulated amounts of N*, DFT's layers rebuild the face or react, so their saturation is unsure, and a real face may go on reacting.", "rev-vdW-DF2": 548.0, "r²SCAN+rVV10": 598.0, "optB88-vdW": 548.0}, {"member": "Ti₅Si₃(0001)", "note": "No temperature can be given in rev-vdW-DF2, r²SCAN+rVV10, optB88-vdW and RPBE. The precursor's carbon has no sink in the model's main runs, so any that stays shuts the face, and limits the growth by assumption. A lack of deposition by the precursor alone, or a window's upper end, is therefore no sign that it's stable. In the other limit, if its carbon can also become graphite with no barrier, which may be too easy, the precursor alone still stops up to 650 °C in rev-vdW-DF2. Other residues, or fragments that don't reach bare C, can still shut the face, so that is no sign of stability either."}], "agreement": {"margin": 25.0, "all methods": {"on_each_member's_sign": {"agree": 2, "disagree": 0}, "on_each_pair's_order": {"agree": 0, "disagree": 0, "too_close_to_tell": 1}}, "r²SCAN+rVV10 against rev-vdW-DF2": {"on_each_member's_sign": {"agree": 2, "disagree": 0}, "on_each_pair's_order": {"agree": 0, "disagree": 0, "too_close_to_tell": 1}, "mean_difference": 25.0, "mean_absolute_difference_as_percent_of_the_mean_size": 4.7, "mean_absolute_difference_in_changes_between_members_as_percent_of_their_mean_size": null}, "optB88-vdW against rev-vdW-DF2": {"on_each_member's_sign": {"agree": 2, "disagree": 0}, "on_each_pair's_order": {"agree": 0, "disagree": 0, "too_close_to_tell": 1}, "mean_difference": -25.0, "mean_absolute_difference_as_percent_of_the_mean_size": 4.7, "mean_absolute_difference_in_changes_between_members_as_percent_of_their_mean_size": null}}}, {"quantity": "the lowest temperature at which one dose of the precursor by itself leaves a C atom a nm² in broken ligands, in K", "methods_and_checks": ["Our own mean-field simulations of thermal ALD on one face of the film, every 25 °C from 50 to 650 °C, with rate constants from plane-wave DFT: rev-vdW-DF2's structures and vibrations, and each functional's single points. Doses are 10 Pa of the precursor for 2 s and 100 Pa of each co-reactant for 10 s. optB88-vdW is close kin to rev-vdW-DF2, and RPBE has no dispersion, which can give a molecule a false barrier to landing. The model has only the film's own surface and buries free carbon only where a quantity says so, so it can miss the decomposition that ends a real window. It assumes that by-products never return, so that an uphill cycle can run, that a dose of Si or B limits itself, and that just one layer of a compound film can react in a cycle, and mixes freely. It also assumes that H and a co-reactant's own species don't crowd the precursor's, though in DFT's layers they do. Many windows rest on that, so a note gives rev-vdW-DF2's value with shared crowding where it differs. Each cycle has its own list of steps, whose choice can change a carbon-bearing precursor's growth hundreds of times, and decide whether there is any. A full layer can jam, since a step's products need their whole size in it, which can give a false lack of growth. Growth can be very sensitive to those sizes: making one residue 7% smaller cut one cycle's a hundredfold, and giving fragments that differ only in H their own sizes, in place of one, moved some onsets by over 200 K, in several functionals alike. Growth counts as the film's where it's near its composition, the precursor doesn't go on depositing with its residues, and no one foreign solid stays favoured, with over one atom a nm² of its foreign elements on the face, through all the doses (in unlimited growth, the precursor's) of the last cycle, or of most of the last ones where they swing. One usually is after some dose, so a real film may be impure. Growth doesn't count as self-limited where a longer dose of the precursor, or of a co-reactant with Al or Zn, was found to raise the deposit steeply, to several layers. All four functionals put every checked deposition from a halide, a carbonyl or RuO4 too far uphill, by about half of its enthalpy's mean size, so a lack of growth, or etching, may be false even where they agree. This model missed our pass mark against published processes (70% of each outcome right, and temperatures within 50 K, better than guessing their median and 75% in order). So did an earlier version, whose cases guided its changes. It ran at its own doses, on flat faces, and is fitted to no case, but wasn't built blind to any. Growth counted, self-limited or not, at any temperature that the paper tried, unless one foreign solid stayed favoured. The figures are rev-vdW-DF2's. Its new cases are too few for a pass. Of 6 processes that grew the metal, it grew it in 3, but all of those are just old cases with one more dose. In 6 that grew an oxide or a nitride, it grew no metal, but nothing else either. For 7 precursors, its temperatures of decomposition were a mean 219 K from the published ones (42% of the absolute temperature; +162 K with its sign), or 120 K (23%; +40 K) if their carbon can become graphite, against 85 K for guessing their median. Many of the published ones are only upper bounds, and one is disputed. On the old cases, which are no test of the changes, it grew the metal in 19 of the 24 that did (RPBE in 4, and rev-vdW-DF2 in 2 if every adsorbate crowds every other), and wrongly in 3 of the 11 that didn't. It was off by 78 K (16%; +58 K) in 18 lowest reported temperatures of growth, against 47 K for guessing, and by 267 K (50%; +255 K) in 8 of decomposition, or 126 K (24%; +37 K) with graphite, against 86 K. Temperatures outside 50 to 650 °C count as those ends, and without graphite 9 of the 15 precursors didn't decompose below 650 °C. Most of the processes that grew the metal burn the ligands of Ru, Rh or Ir, and none confirms the model's growth from a chloride, or of a silicide or an aluminide. The model also missed our pass mark on published processes for Co, Cu, Ni, Pt, W and four nitrides, with no silicide or aluminide among them. They were listed beforehand, but the model was then changed after runs on closely related cycles, and a few weren't calculated. In rev-vdW-DF2 it grew the metal in 13 of 15 that did (7 if every adsorbate crowds every other, and 4 in RPBE), though two of those were only a Cu precursor's own decomposition. The count stayed at 13 until more of nitrogen's steps were added, which made it 14, but that came after these results had been seen, so the gain is no test. It grew the metal in just 2 of 12 more that had been set aside as poorer tests. It grew a conducting nitride in 2 of 10 that did, and only from 450 °C. Of 28 that gave an oxide, another nitride or nothing, it wrongly grew the conductor in 11 (4 with that crowding), and nothing in 14. With O₂ or O₃ as the only co-reactant, all 12 processes of Co, Cu, Ni and W really gave oxides, but it gave the metal in 7. It was off by a mean 122 K (23% of the absolute temperature; +89 K with its sign) in 11 lowest reported temperatures of growth, most of all on the nitrides, against 79 K for guessing their median. In 11 temperatures of decomposition, many only bounds and none on Cu or Ni, it was off by 264 K (51%; +264 K), or 135 K (26%; +84 K) with graphite, against 66 K. Those figures count as 650 °C the 2 that didn't grow below that, and the 7 that didn't decompose (1 with graphite)."], "members": [{"member": "C49-TiSi₂(021)", "note": "None up to 923 K in RPBE. Perhaps lower in rev-vdW-DF2, r²SCAN+rVV10 and optB88-vdW. The precursor's carbon has no sink in the model's main runs, so any that stays shuts the face, and limits the growth by assumption. A lack of deposition by the precursor alone, or a window's upper end, is therefore no sign that it's stable. In the other limit, if its carbon can also become graphite with no barrier, which may be too easy, the precursor alone first goes on depositing at 600 °C in rev-vdW-DF2. Only bare C atoms and chains become graphite, so any other fragments can jam the face, and delay that by over 100 K.", "rev-vdW-DF2": 323.0, "r²SCAN+rVV10": 323.0, "optB88-vdW": 323.0}, {"member": "C54-TiSi₂(111)", "note": "None up to 923 K in RPBE. Perhaps lower in rev-vdW-DF2 and optB88-vdW. Any metal from the precursor by itself grows at this compound face's rates, though it would soon cover the face, so such growth may be false. The precursor's carbon has no sink in the model's main runs, so any that stays shuts the face, and limits the growth by assumption. A lack of deposition by the precursor alone, or a window's upper end, is therefore no sign that it's stable. In the other limit, if its carbon can also become graphite with no barrier, which may be too easy, the precursor alone first goes on depositing at 150 °C in rev-vdW-DF2. Only bare C atoms and chains become graphite, so any other fragments can jam the face, and delay that by over 100 K. Near or below the simulated amounts of N*, DFT's layers rebuild the face or react, so their saturation is unsure, and a real face may go on reacting.", "rev-vdW-DF2": 323.0, "r²SCAN+rVV10": 348.0, "optB88-vdW": 323.0}, {"member": "C54-TiSi₂(131)", "note": "None up to 923 K in RPBE. Perhaps lower in rev-vdW-DF2, r²SCAN+rVV10 and optB88-vdW. The precursor's carbon has no sink in the model's main runs, so any that stays shuts the face, and limits the growth by assumption. A lack of deposition by the precursor alone, or a window's upper end, is therefore no sign that it's stable. In the other limit, if its carbon can also become graphite with no barrier, which may be too easy, the precursor alone first goes on depositing at 375 °C in rev-vdW-DF2. Only bare C atoms and chains become graphite, so any other fragments can jam the face, and delay that by over 100 K. Near or below the simulated amounts of N*, DFT's layers rebuild the face or react, so their saturation is unsure, and a real face may go on reacting.", "rev-vdW-DF2": 323.0, "r²SCAN+rVV10": 323.0, "optB88-vdW": 323.0}, {"member": "TiSi(210)", "note": "None up to 923 K in RPBE. Perhaps lower in rev-vdW-DF2 and optB88-vdW. With shared crowding, 398 K. Any metal from the precursor by itself grows at this compound face's rates, though it would soon cover the face, so such growth may be false. The precursor's carbon has no sink in the model's main runs, so any that stays shuts the face, and limits the growth by assumption. A lack of deposition by the precursor alone, or a window's upper end, is therefore no sign that it's stable. In the other limit, if its carbon can also become graphite with no barrier, which may be too easy, the precursor alone first goes on depositing at 200 °C in rev-vdW-DF2. Only bare C atoms and chains become graphite, so any other fragments can jam the face, and delay that by over 100 K. Near or below the simulated amounts of N*, DFT's layers rebuild the face or react, so their saturation is unsure, and a real face may go on reacting.", "rev-vdW-DF2": 323.0, "r²SCAN+rVV10": 398.0, "optB88-vdW": 323.0}, {"member": "Ti₅Si₃(0001)", "note": "None up to 923 K in RPBE. Perhaps lower in rev-vdW-DF2, r²SCAN+rVV10 and optB88-vdW. The precursor's carbon has no sink in the model's main runs, so any that stays shuts the face, and limits the growth by assumption. A lack of deposition by the precursor alone, or a window's upper end, is therefore no sign that it's stable. In the other limit, if its carbon can also become graphite with no barrier, which may be too easy, the precursor alone still stops up to 650 °C in rev-vdW-DF2. Other residues, or fragments that don't reach bare C, can still shut the face, so that is no sign of stability either.", "rev-vdW-DF2": 323.0, "r²SCAN+rVV10": 323.0, "optB88-vdW": 323.0}], "agreement": {"margin": 25.0, "all methods": {"on_each_member's_sign": {"agree": 5, "disagree": 0}, "on_each_pair's_order": {"agree": 0, "disagree": 0, "too_close_to_tell": 10}}, "r²SCAN+rVV10 against rev-vdW-DF2": {"on_each_member's_sign": {"agree": 5, "disagree": 0}, "on_each_pair's_order": {"agree": 0, "disagree": 0, "too_close_to_tell": 10}, "mean_difference": 20.0, "mean_absolute_difference_as_percent_of_the_mean_size": 6.2, "mean_absolute_difference_in_changes_between_members_as_percent_of_their_mean_size": null}, "optB88-vdW against rev-vdW-DF2": {"on_each_member's_sign": {"agree": 5, "disagree": 0}, "on_each_pair's_order": {"agree": 0, "disagree": 0, "too_close_to_tell": 10}, "mean_difference": 0.0, "mean_absolute_difference_as_percent_of_the_mean_size": 0.0, "mean_absolute_difference_in_changes_between_members_as_percent_of_their_mean_size": null}}}, {"quantity": "the lowest temperature at which the precursor by itself goes on depositing if its carbon can also become graphite with no barrier, in K", "methods_and_checks": ["Our own mean-field simulations of thermal ALD on one face of the film, every 25 °C from 50 to 650 °C, with rate constants from plane-wave DFT: rev-vdW-DF2's structures and vibrations, and each functional's single points. Doses are 10 Pa of the precursor for 2 s and 100 Pa of each co-reactant for 10 s. optB88-vdW is close kin to rev-vdW-DF2, and RPBE has no dispersion, which can give a molecule a false barrier to landing. The model has only the film's own surface and buries free carbon only where a quantity says so, so it can miss the decomposition that ends a real window. It assumes that by-products never return, so that an uphill cycle can run, that a dose of Si or B limits itself, and that just one layer of a compound film can react in a cycle, and mixes freely. It also assumes that H and a co-reactant's own species don't crowd the precursor's, though in DFT's layers they do. Many windows rest on that, so a note gives rev-vdW-DF2's value with shared crowding where it differs. Each cycle has its own list of steps, whose choice can change a carbon-bearing precursor's growth hundreds of times, and decide whether there is any. A full layer can jam, since a step's products need their whole size in it, which can give a false lack of growth. Growth can be very sensitive to those sizes: making one residue 7% smaller cut one cycle's a hundredfold, and giving fragments that differ only in H their own sizes, in place of one, moved some onsets by over 200 K, in several functionals alike. Growth counts as the film's where it's near its composition, the precursor doesn't go on depositing with its residues, and no one foreign solid stays favoured, with over one atom a nm² of its foreign elements on the face, through all the doses (in unlimited growth, the precursor's) of the last cycle, or of most of the last ones where they swing. One usually is after some dose, so a real film may be impure. Growth doesn't count as self-limited where a longer dose of the precursor, or of a co-reactant with Al or Zn, was found to raise the deposit steeply, to several layers. All four functionals put every checked deposition from a halide, a carbonyl or RuO4 too far uphill, by about half of its enthalpy's mean size, so a lack of growth, or etching, may be false even where they agree. This model missed our pass mark against published processes (70% of each outcome right, and temperatures within 50 K, better than guessing their median and 75% in order). So did an earlier version, whose cases guided its changes. It ran at its own doses, on flat faces, and is fitted to no case, but wasn't built blind to any. Growth counted, self-limited or not, at any temperature that the paper tried, unless one foreign solid stayed favoured. The figures are rev-vdW-DF2's. Its new cases are too few for a pass. Of 6 processes that grew the metal, it grew it in 3, but all of those are just old cases with one more dose. In 6 that grew an oxide or a nitride, it grew no metal, but nothing else either. For 7 precursors, its temperatures of decomposition were a mean 219 K from the published ones (42% of the absolute temperature; +162 K with its sign), or 120 K (23%; +40 K) if their carbon can become graphite, against 85 K for guessing their median. Many of the published ones are only upper bounds, and one is disputed. On the old cases, which are no test of the changes, it grew the metal in 19 of the 24 that did (RPBE in 4, and rev-vdW-DF2 in 2 if every adsorbate crowds every other), and wrongly in 3 of the 11 that didn't. It was off by 78 K (16%; +58 K) in 18 lowest reported temperatures of growth, against 47 K for guessing, and by 267 K (50%; +255 K) in 8 of decomposition, or 126 K (24%; +37 K) with graphite, against 86 K. Temperatures outside 50 to 650 °C count as those ends, and without graphite 9 of the 15 precursors didn't decompose below 650 °C. Most of the processes that grew the metal burn the ligands of Ru, Rh or Ir, and none confirms the model's growth from a chloride, or of a silicide or an aluminide. The model also missed our pass mark on published processes for Co, Cu, Ni, Pt, W and four nitrides, with no silicide or aluminide among them. They were listed beforehand, but the model was then changed after runs on closely related cycles, and a few weren't calculated. In rev-vdW-DF2 it grew the metal in 13 of 15 that did (7 if every adsorbate crowds every other, and 4 in RPBE), though two of those were only a Cu precursor's own decomposition. The count stayed at 13 until more of nitrogen's steps were added, which made it 14, but that came after these results had been seen, so the gain is no test. It grew the metal in just 2 of 12 more that had been set aside as poorer tests. It grew a conducting nitride in 2 of 10 that did, and only from 450 °C. Of 28 that gave an oxide, another nitride or nothing, it wrongly grew the conductor in 11 (4 with that crowding), and nothing in 14. With O₂ or O₃ as the only co-reactant, all 12 processes of Co, Cu, Ni and W really gave oxides, but it gave the metal in 7. It was off by a mean 122 K (23% of the absolute temperature; +89 K with its sign) in 11 lowest reported temperatures of growth, most of all on the nitrides, against 79 K for guessing their median. In 11 temperatures of decomposition, many only bounds and none on Cu or Ni, it was off by 264 K (51%; +264 K), or 135 K (26%; +84 K) with graphite, against 66 K. Those figures count as 650 °C the 2 that didn't grow below that, and the 7 that didn't decompose (1 with graphite)."], "members": [{"member": "C49-TiSi₂(021)", "note": "No temperature can be given in RPBE. With shared crowding, none. The precursor's carbon has no sink in the model's main runs, so any that stays shuts the face, and limits the growth by assumption. A lack of deposition by the precursor alone, or a window's upper end, is therefore no sign that it's stable. In the other limit, if its carbon can also become graphite with no barrier, which may be too easy, the precursor alone first goes on depositing at 600 °C in rev-vdW-DF2. Only bare C atoms and chains become graphite, so any other fragments can jam the face, and delay that by over 100 K.", "rev-vdW-DF2": 873.0, "r²SCAN+rVV10": 923.0, "optB88-vdW": 898.0}, {"member": "C54-TiSi₂(111)", "note": "No temperature can be given in RPBE. Any metal from the precursor by itself grows at this compound face's rates, though it would soon cover the face, so such growth may be false. The precursor's carbon has no sink in the model's main runs, so any that stays shuts the face, and limits the growth by assumption. A lack of deposition by the precursor alone, or a window's upper end, is therefore no sign that it's stable. In the other limit, if its carbon can also become graphite with no barrier, which may be too easy, the precursor alone first goes on depositing at 150 °C in rev-vdW-DF2. Only bare C atoms and chains become graphite, so any other fragments can jam the face, and delay that by over 100 K. Near or below the simulated amounts of N*, DFT's layers rebuild the face or react, so their saturation is unsure, and a real face may go on reacting.", "rev-vdW-DF2": 423.0, "r²SCAN+rVV10": 448.0, "optB88-vdW": 423.0}, {"member": "C54-TiSi₂(131)", "note": "No temperature can be given in RPBE. With shared crowding, 623 K. The precursor's carbon has no sink in the model's main runs, so any that stays shuts the face, and limits the growth by assumption. A lack of deposition by the precursor alone, or a window's upper end, is therefore no sign that it's stable. In the other limit, if its carbon can also become graphite with no barrier, which may be too easy, the precursor alone first goes on depositing at 375 °C in rev-vdW-DF2. Only bare C atoms and chains become graphite, so any other fragments can jam the face, and delay that by over 100 K. Near or below the simulated amounts of N*, DFT's layers rebuild the face or react, so their saturation is unsure, and a real face may go on reacting.", "rev-vdW-DF2": 648.0, "r²SCAN+rVV10": 923.0, "optB88-vdW": 673.0}, {"member": "TiSi(210)", "note": "No temperature can be given in RPBE. With shared crowding, 498 K. Any metal from the precursor by itself grows at this compound face's rates, though it would soon cover the face, so such growth may be false. The precursor's carbon has no sink in the model's main runs, so any that stays shuts the face, and limits the growth by assumption. A lack of deposition by the precursor alone, or a window's upper end, is therefore no sign that it's stable. In the other limit, if its carbon can also become graphite with no barrier, which may be too easy, the precursor alone first goes on depositing at 200 °C in rev-vdW-DF2. Only bare C atoms and chains become graphite, so any other fragments can jam the face, and delay that by over 100 K. Near or below the simulated amounts of N*, DFT's layers rebuild the face or react, so their saturation is unsure, and a real face may go on reacting.", "rev-vdW-DF2": 473.0, "r²SCAN+rVV10": 523.0, "optB88-vdW": 498.0}, {"member": "Ti₅Si₃(0001)", "note": "No temperature can be given in rev-vdW-DF2, r²SCAN+rVV10, optB88-vdW and RPBE. The precursor's carbon has no sink in the model's main runs, so any that stays shuts the face, and limits the growth by assumption. A lack of deposition by the precursor alone, or a window's upper end, is therefore no sign that it's stable. In the other limit, if its carbon can also become graphite with no barrier, which may be too easy, the precursor alone still stops up to 650 °C in rev-vdW-DF2. Other residues, or fragments that don't reach bare C, can still shut the face, so that is no sign of stability either."}], "agreement": {"margin": 25.0, "all methods": {"on_each_member's_sign": {"agree": 4, "disagree": 0}, "on_each_pair's_order": {"agree": 5, "disagree": 0, "too_close_to_tell": 1}}, "r²SCAN+rVV10 against rev-vdW-DF2": {"on_each_member's_sign": {"agree": 4, "disagree": 0}, "on_each_pair's_order": {"agree": 5, "disagree": 0, "too_close_to_tell": 1}, "mean_difference": 100.0, "mean_absolute_difference_as_percent_of_the_mean_size": 16.5, "mean_absolute_difference_in_changes_between_members_as_percent_of_their_mean_size": 49.2}, "optB88-vdW against rev-vdW-DF2": {"on_each_member's_sign": {"agree": 4, "disagree": 0}, "on_each_pair's_order": {"agree": 6, "disagree": 0}, "mean_difference": 18.8, "mean_absolute_difference_as_percent_of_the_mean_size": 3.1, "mean_absolute_difference_in_changes_between_members_as_percent_of_their_mean_size": 4.9}}}, {"quantity": "the width of the film's window of self-limited growth up to 400 °C, in K (25 for each temperature in it)", "methods_and_checks": ["Our own mean-field simulations of thermal ALD on one face of the film, every 25 °C from 50 to 650 °C, with rate constants from plane-wave DFT: rev-vdW-DF2's structures and vibrations, and each functional's single points. Doses are 10 Pa of the precursor for 2 s and 100 Pa of each co-reactant for 10 s. optB88-vdW is close kin to rev-vdW-DF2, and RPBE has no dispersion, which can give a molecule a false barrier to landing. The model has only the film's own surface and buries free carbon only where a quantity says so, so it can miss the decomposition that ends a real window. It assumes that by-products never return, so that an uphill cycle can run, that a dose of Si or B limits itself, and that just one layer of a compound film can react in a cycle, and mixes freely. It also assumes that H and a co-reactant's own species don't crowd the precursor's, though in DFT's layers they do. Many windows rest on that, so a note gives rev-vdW-DF2's value with shared crowding where it differs. Each cycle has its own list of steps, whose choice can change a carbon-bearing precursor's growth hundreds of times, and decide whether there is any. A full layer can jam, since a step's products need their whole size in it, which can give a false lack of growth. Growth can be very sensitive to those sizes: making one residue 7% smaller cut one cycle's a hundredfold, and giving fragments that differ only in H their own sizes, in place of one, moved some onsets by over 200 K, in several functionals alike. Growth counts as the film's where it's near its composition, the precursor doesn't go on depositing with its residues, and no one foreign solid stays favoured, with over one atom a nm² of its foreign elements on the face, through all the doses (in unlimited growth, the precursor's) of the last cycle, or of most of the last ones where they swing. One usually is after some dose, so a real film may be impure. Growth doesn't count as self-limited where a longer dose of the precursor, or of a co-reactant with Al or Zn, was found to raise the deposit steeply, to several layers. All four functionals put every checked deposition from a halide, a carbonyl or RuO4 too far uphill, by about half of its enthalpy's mean size, so a lack of growth, or etching, may be false even where they agree. This model missed our pass mark against published processes (70% of each outcome right, and temperatures within 50 K, better than guessing their median and 75% in order). So did an earlier version, whose cases guided its changes. It ran at its own doses, on flat faces, and is fitted to no case, but wasn't built blind to any. Growth counted, self-limited or not, at any temperature that the paper tried, unless one foreign solid stayed favoured. The figures are rev-vdW-DF2's. Its new cases are too few for a pass. Of 6 processes that grew the metal, it grew it in 3, but all of those are just old cases with one more dose. In 6 that grew an oxide or a nitride, it grew no metal, but nothing else either. For 7 precursors, its temperatures of decomposition were a mean 219 K from the published ones (42% of the absolute temperature; +162 K with its sign), or 120 K (23%; +40 K) if their carbon can become graphite, against 85 K for guessing their median. Many of the published ones are only upper bounds, and one is disputed. On the old cases, which are no test of the changes, it grew the metal in 19 of the 24 that did (RPBE in 4, and rev-vdW-DF2 in 2 if every adsorbate crowds every other), and wrongly in 3 of the 11 that didn't. It was off by 78 K (16%; +58 K) in 18 lowest reported temperatures of growth, against 47 K for guessing, and by 267 K (50%; +255 K) in 8 of decomposition, or 126 K (24%; +37 K) with graphite, against 86 K. Temperatures outside 50 to 650 °C count as those ends, and without graphite 9 of the 15 precursors didn't decompose below 650 °C. Most of the processes that grew the metal burn the ligands of Ru, Rh or Ir, and none confirms the model's growth from a chloride, or of a silicide or an aluminide. The model also missed our pass mark on published processes for Co, Cu, Ni, Pt, W and four nitrides, with no silicide or aluminide among them. They were listed beforehand, but the model was then changed after runs on closely related cycles, and a few weren't calculated. In rev-vdW-DF2 it grew the metal in 13 of 15 that did (7 if every adsorbate crowds every other, and 4 in RPBE), though two of those were only a Cu precursor's own decomposition. The count stayed at 13 until more of nitrogen's steps were added, which made it 14, but that came after these results had been seen, so the gain is no test. It grew the metal in just 2 of 12 more that had been set aside as poorer tests. It grew a conducting nitride in 2 of 10 that did, and only from 450 °C. Of 28 that gave an oxide, another nitride or nothing, it wrongly grew the conductor in 11 (4 with that crowding), and nothing in 14. With O₂ or O₃ as the only co-reactant, all 12 processes of Co, Cu, Ni and W really gave oxides, but it gave the metal in 7. It was off by a mean 122 K (23% of the absolute temperature; +89 K with its sign) in 11 lowest reported temperatures of growth, most of all on the nitrides, against 79 K for guessing their median. In 11 temperatures of decomposition, many only bounds and none on Cu or Ni, it was off by 264 K (51%; +264 K), or 135 K (26%; +84 K) with graphite, against 66 K. Those figures count as 650 °C the 2 that didn't grow below that, and the 7 that didn't decompose (1 with graphite)."], "members": [{"member": "C49-TiSi₂(021)", "note": "The precursor's carbon has no sink in the model's main runs, so any that stays shuts the face, and limits the growth by assumption. A lack of deposition by the precursor alone, or a window's upper end, is therefore no sign that it's stable. In the other limit, if its carbon can also become graphite with no barrier, which may be too easy, the precursor alone first goes on depositing at 600 °C in rev-vdW-DF2. Only bare C atoms and chains become graphite, so any other fragments can jam the face, and delay that by over 100 K.", "rev-vdW-DF2": 0.0, "r²SCAN+rVV10": 0.0, "optB88-vdW": 0.0, "RPBE": 0.0}, {"member": "C54-TiSi₂(111)", "note": "Any metal from the precursor by itself grows at this compound face's rates, though it would soon cover the face, so such growth may be false. The precursor's carbon has no sink in the model's main runs, so any that stays shuts the face, and limits the growth by assumption. A lack of deposition by the precursor alone, or a window's upper end, is therefore no sign that it's stable. In the other limit, if its carbon can also become graphite with no barrier, which may be too easy, the precursor alone first goes on depositing at 150 °C in rev-vdW-DF2. Only bare C atoms and chains become graphite, so any other fragments can jam the face, and delay that by over 100 K. Near or below the simulated amounts of N* and Si*, DFT's layers rebuild the face or react, so their saturation is unsure, and a real face may go on reacting.", "rev-vdW-DF2": 0.0, "r²SCAN+rVV10": 0.0, "optB88-vdW": 0.0, "RPBE": 0.0}, {"member": "C54-TiSi₂(131)", "note": "The precursor's carbon has no sink in the model's main runs, so any that stays shuts the face, and limits the growth by assumption. A lack of deposition by the precursor alone, or a window's upper end, is therefore no sign that it's stable. In the other limit, if its carbon can also become graphite with no barrier, which may be too easy, the precursor alone first goes on depositing at 375 °C in rev-vdW-DF2. Only bare C atoms and chains become graphite, so any other fragments can jam the face, and delay that by over 100 K. Near or below the simulated amounts of N* and Si*, DFT's layers rebuild the face or react, so their saturation is unsure, and a real face may go on reacting.", "rev-vdW-DF2": 0.0, "r²SCAN+rVV10": 0.0, "optB88-vdW": 0.0, "RPBE": 0.0}, {"member": "TiSi(210)", "note": "Any metal from the precursor by itself grows at this compound face's rates, though it would soon cover the face, so such growth may be false. The precursor's carbon has no sink in the model's main runs, so any that stays shuts the face, and limits the growth by assumption. A lack of deposition by the precursor alone, or a window's upper end, is therefore no sign that it's stable. In the other limit, if its carbon can also become graphite with no barrier, which may be too easy, the precursor alone first goes on depositing at 200 °C in rev-vdW-DF2. Only bare C atoms and chains become graphite, so any other fragments can jam the face, and delay that by over 100 K. Near or below the simulated amounts of N*, DFT's layers rebuild the face or react, so their saturation is unsure, and a real face may go on reacting.", "rev-vdW-DF2": 0.0, "r²SCAN+rVV10": 0.0, "optB88-vdW": 0.0, "RPBE": 0.0}, {"member": "Ti₅Si₃(0001)", "note": "The precursor's carbon has no sink in the model's main runs, so any that stays shuts the face, and limits the growth by assumption. A lack of deposition by the precursor alone, or a window's upper end, is therefore no sign that it's stable. In the other limit, if its carbon can also become graphite with no barrier, which may be too easy, the precursor alone still stops up to 650 °C in rev-vdW-DF2. Other residues, or fragments that don't reach bare C, can still shut the face, so that is no sign of stability either.", "rev-vdW-DF2": 0.0, "r²SCAN+rVV10": 0.0, "optB88-vdW": 0.0, "RPBE": 0.0}], "agreement": {"margin": 25.0, "all methods but RPBE": {"on_each_member's_sign": {"agree": 0, "disagree": 0, "too_close_to_tell": 5}, "on_each_pair's_order": {"agree": 0, "disagree": 0, "too_close_to_tell": 10}}, "all methods": {"on_each_member's_sign": {"agree": 0, "disagree": 0, "too_close_to_tell": 5}, "on_each_pair's_order": {"agree": 0, "disagree": 0, "too_close_to_tell": 10}}, "r²SCAN+rVV10 against rev-vdW-DF2": {"on_each_member's_sign": {"agree": 0, "disagree": 0, "too_close_to_tell": 5}, "on_each_pair's_order": {"agree": 0, "disagree": 0, "too_close_to_tell": 10}, "mean_difference": 0.0, "mean_absolute_difference_as_percent_of_the_mean_size": null, "mean_absolute_difference_in_changes_between_members_as_percent_of_their_mean_size": null}, "optB88-vdW against rev-vdW-DF2": {"on_each_member's_sign": {"agree": 0, "disagree": 0, "too_close_to_tell": 5}, "on_each_pair's_order": {"agree": 0, "disagree": 0, "too_close_to_tell": 10}, "mean_difference": 0.0, "mean_absolute_difference_as_percent_of_the_mean_size": null, "mean_absolute_difference_in_changes_between_members_as_percent_of_their_mean_size": null}, "RPBE against rev-vdW-DF2": {"on_each_member's_sign": {"agree": 0, "disagree": 0, "too_close_to_tell": 5}, "on_each_pair's_order": {"agree": 0, "disagree": 0, "too_close_to_tell": 10}, "mean_difference": 0.0, "mean_absolute_difference_as_percent_of_the_mean_size": null, "mean_absolute_difference_in_changes_between_members_as_percent_of_their_mean_size": null}}}]}